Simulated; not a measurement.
{"material": "C2/c Ta₂O₅(110) on I4/mmm Ba₄Sb₂O(001)", "family": "junctions of semiconductors and insulators", "design": {"substrate": "Ba4Sb2O", "film": "Ta2O5", "fit": 1}, "method": "One abrupt interface between two stoichiometric slabs in vacuum, at 0 K, with the film strained to the substrate. Indices are on the axes of each space group's standard setting. Each crystal was relaxed beforehand in r²SCAN+rVV10 in VASP. The learned potential PET-MAD ranked its faces and endings, and with D3 chose the arrangement, and but for magnetic metals and some other magnets set the film's thinning and inner displacements and each slab's far face, which DFT holds as they are. r²SCAN+rVV10 in our DFT code (PAW, 480 eV, dipole correction) relaxed up to 6 Å on each side of the interface, and the same atoms of each slab alone, for up to three pairs of endings. The values are those of the pair with the highest work of separation less the cost of its two cuts, which is the potential's less what the bare slabs gain in DFT. Band edges are those of the unstrained bulk crystals in HSE06, plus any spin–orbit shift from r²SCAN in VASP, lined up by the atoms' potentials in each slab's middle, and followed to the interface along any field there.", "check_against_measurements": {"summary": "The valence offsets were compared with published measurements on 103 pairs, whatever face was measured, and the conduction offsets on 40, many of them derived from measured gaps. They were 0.91 and 0.93 eV off (root mean square). Half of the valence offsets were within 0.38 eV, but 19 missed by over 1 eV, and the worst by 3.9 eV. Sorted afterwards, those with a face that is said to be made neutral by a partly filled plane, or with a warning of a field, did no better than predicting no change, and those with a gap of over 6 eV were about 1.2 eV off. The work and the dipole are unchecked. About a fifth of the library was added after this comparison: most of its magnets, ordered alloys and semimetals, every crystal of over 24 atoms, and those with Pr, Nd or a noble gas.", "properties": {"valence offset": {"bar": "missed, with a mean error in a change of 0.92 eV, against a bar of 0.35 and 1.76 for predicting no change", "least_change_taken_as_resolved": "0.95 eV"}, "conduction offset": {"bar": "missed, with a mean error in a change of 0.70 eV, against a bar of 0.35 and 1.42 for predicting no change", "least_change_taken_as_resolved": "0.95 eV"}}}, "known_limit": "Our DFT code often warns that a k-mesh, which is shifted off Γ, lacks the crystal's symmetry. For 107 bulk crystals with that warning, the HSE06 gaps were within 0.1 eV of VASP's. Its effect on the slabs is untested.", "warnings": ["This is the B form of Ta₂O₅, which is made under pressure, and not the form of usual films.", "Nothing tests how far the two crystals would react in time, or whether this interface could be grown. Other faces, endings or oxygen contents can give very different values."], "caution": "Some of these results are doubtful; see the notes after them.", "substrate": {"formula": "Ba4Sb2O", "space_group": "I4/mmm", "lattice_lengths_A": [5.251, 5.251, 18.231], "face": "(001)", "cells_in_the_ending": 1, "outer_planes_before_relaxing": "Ba, Sb at 0.6 Å", "on_the_relaxed_bare_face": "each element's outermost atom lies at a depth of 0.0 Å for Ba, 0.5 Å for Sb and 2.6 Å for O", "hse06_gap_eV": 0.96, "r2scan_rvv10_gap_without_spin_orbit_coupling_eV": 0.91, "spin_orbit_coupling_included": true, "bare_ionisation_energy_eV": 3.48, "bare_electron_affinity_eV": 2.53}, "film": {"formula": "Ta2O5", "space_group": "C2/c", "lattice_lengths_A": [12.798, 4.838, 5.511], "face": "(110)", "cells_in_the_ending": 1, "outer_planes_before_relaxing": "TaO₂, O₂ at 1.0 Å, TaO at 1.4 Å, TaO at 2.2 Å", "on_the_relaxed_bare_face": "each element's outermost atom lies at a depth of 0.0 Å for O and 0.6 Å for Ta", "note": "The lattice lengths are the unstrained crystal's, and the bare levels the strained film's.", "hse06_gap_eV": 4.69, "r2scan_rvv10_gap_without_spin_orbit_coupling_eV": 3.68, "spin_orbit_coupling_included": true, "bare_ionisation_energy_eV": 7.53, "bare_electron_affinity_eV": 2.85}, "fit": "3 cells of Ta₂O₅(110) on 4 of Ba₄Sb₂O(001), with [1-12] along [1-10], in 110.3 Å² and 252 atoms; the film is strained by +4.9% and −4.5% in the plane and −0.9% along its normal", "values": {"valence_offset_eV": -4.13, "conduction_offset_eV": -0.4, "work_of_separation_J_per_m2": 1.23, "shortest_distance_across_A": 2.54, "interface_dipole_eV": -0.08, "alignment": "staggered (type II), with the lower conduction edge in Ta₂O₅ and the higher valence edge in Ba₄Sb₂O"}, "standard_errors": {}, "definitions": {"valence_offset_eV": "The film's valence edge less the substrate's.", "conduction_offset_eV": "The film's conduction edge less the substrate's.", "work_of_separation_J_per_m2": "The energy to part the interface into two relaxed slabs, with the film still strained.", "shortest_distance_across_A": "The shortest distance between an atom of the substrate and one of the film.", "interface_dipole_eV": "How far joining raises the film's levels against the substrate's, from where a common vacuum level puts them."}, "search": ["the learned potential PET-MAD, with D3's dispersion, relaxed 32 placings, and has a work of separation of 1.28 J/m² for this one", "Ba₄Sb₂O ends, before relaxing and in one cell of its face, in Ba, Sb at 0.6 Å", "Ta₂O₅ ends, before relaxing and in one cell of its face, in TaO₂, O₂ at 1.0 Å, TaO at 1.4 Å, TaO at 2.2 Å"], "other_endings": [], "bonding": "shortest distance across 2.54 Å (O–Ba, the film's atom first); contacts within 1.17 times their covalent radii and 0.7 Å of both atoms' shortest: O–Ba 15.4 per nm² at 2.54–3.29 Å, Ta–Sb 3.6 per nm² at 2.77–3.29 Å, Ta–Ba 0.9 per nm² at 3.40 Å", "structure": {"cell_A": [[5.251, 5.251, 0.0], [-10.503, 10.503, 0.0], [0.0, 0.0, 57.6]], "symbols": "Ba Sb Ba Ba O Sb Ba Ba Sb Ba Ba O Sb Ba Ba Sb Ba Ba O Sb Ba Ba Sb Ba Ba O Sb Ba Ba Sb Ba Ba O Sb Ba Ba Sb Ba Ba O Sb Ba Ba Sb Ba Ba O Sb Ba Ba Sb Ba Ba O Sb Ba Ba Sb Ba Ba O Sb Ba Ba Sb Ba Ba O Sb Ba Ba Sb Ba Ba O Sb Ba Ba Sb Ba Ba O Sb Ba O Ta O O O Ta O O Ta O O O Ta O O Ta O O O Ta O O Ta O O O Ta O O Ta O O O Ta O O Ta O O O Ta O O Ta O O O Ta O O Ta O O O Ta O O Ta O O O Ta O O Ta O O O Ta O O Ta O O O Ta O O Ta O O O Ta O O Ta O O O Ta O O Ta O O O Ta O O Ta O O O Ta O O Ta O O O Ta O O Ta O O O Ta O O Ta O O O Ta O O Ta O O O Ta O O Ta O O O Ta O O Ta O O O Ta O O Ta O O O Ta O O Ta O O O Ta O O Ta O O O Ta O", "substrate_atoms": 84, "positions_from_the_learned_potential_A": [[-5.25, 5.25, 6.99], [-2.62, 7.88, 7.56], [-2.63, 5.25, 9.97], [-5.25, 7.88, 9.98], [-5.25, 5.25, 9.63], [-2.63, 7.88, 12.61], [-5.25, 5.25, 13.21], [-2.63, 7.88, 16.11], [-0.0, 10.5, 16.71], [-5.25, 7.88, 19.22], [-2.63, 5.25, 19.22], [-2.63, 7.88, 19.22], [-5.25, 5.25, 21.73], [-2.63, 7.88, 22.33], [-0.0, 10.5, 25.23], [-2.63, 7.88, 25.82], [-2.6, 5.33, 28.3], [-5.2, 7.94, 28.36], [-5.23, 5.35, 27.83], [-1.92, 8.02, 30.92], [-4.17, 5.53, 32.69], [-5.25, 10.51, 6.99], [-7.88, 7.88, 7.56], [-2.63, 10.5, 9.97], [-5.25, 13.13, 9.98], [-5.25, 10.5, 9.63], [-7.88, 7.88, 12.61], [-5.25, 10.5, 13.21], [-2.63, 13.13, 16.11], [-5.25, 10.5, 16.71], [-5.25, 13.13, 19.22], [-2.63, 10.5, 19.22], [-2.63, 13.13, 19.22], [-5.25, 10.5, 21.73], [-7.88, 7.88, 22.33], [-5.25, 10.5, 25.23], [-2.63, 13.13, 25.82], [-2.53, 10.52, 28.39], [-5.27, 13.06, 28.3], [-5.24, 10.49, 27.9], [-7.9, 7.93, 30.84], [-5.57, 10.74, 32.66], [-0.0, 0.0, 6.99], [-7.88, 13.13, 7.56], [-7.88, 10.5, 9.97], [0.0, 2.63, 9.98], [-10.5, 10.5, 9.63], [2.63, 2.63, 12.61], [0.0, 0.0, 13.21], [-7.88, 13.13, 16.11], [-5.25, 15.75, 16.71], [0.0, 2.63, 19.22], [-7.88, 10.5, 19.22], [2.63, 2.63, 19.22], [0.0, 0.0, 21.73], [2.63, 2.63, 22.33], [-5.25, 15.75, 25.23], [2.63, 2.63, 25.82], [-7.95, 10.48, 28.36], [-0.1, 2.57, 28.13], [-5.28, 15.66, 27.85], [2.03, 2.45, 30.9], [4.54, 5.15, 32.08], [-0.0, 5.25, 6.99], [-2.62, 2.63, 7.56], [2.62, 5.25, 9.97], [0.0, 7.88, 9.98], [0.01, 5.25, 9.63], [-2.63, 2.63, 12.61], [0.0, 5.25, 13.21], [2.63, 7.88, 16.11], [-0.0, 5.25, 16.71], [0.0, 7.88, 19.22], [2.63, 5.25, 19.22], [2.63, 7.88, 19.22], [0.0, 5.25, 21.73], [-2.63, 2.63, 22.33], [-0.0, 5.25, 25.23], [2.63, 7.88, 25.82], [2.58, 5.19, 28.31], [0.14, 7.94, 28.18], [-0.0, 5.24, 27.9], [-2.57, 2.63, 30.55], [-0.2, 5.06, 31.6], [-5.94, 9.21, 50.61], [-5.8, 14.36, 50.0], [-9.27, 9.53, 50.47], [-2.88, 12.54, 49.57], [-5.51, 12.68, 49.44], [-7.49, 9.12, 49.41], [4.44, 5.0, 48.62], [-7.42, 10.82, 48.57], [-3.99, 12.08, 48.08], [-6.24, 8.3, 48.07], [-3.68, 14.04, 47.71], [-9.5, 11.46, 47.02], [-7.46, 12.07, 47.05], [-5.58, 12.17, 46.91], [-6.05, 14.83, 46.03], [-9.36, 9.6, 45.94], [-7.37, 10.27, 45.9], [-6.27, 7.7, 45.23], [-3.63, 13.39, 44.97], [3.0, 4.41, 44.83], [-9.58, 10.81, 44.45], [3.21, 6.07, 44.04], [-2.38, 12.47, 43.66], [-6.24, 14.0, 43.52], [-7.11, 9.19, 43.26], [-7.76, 11.87, 42.61], [-5.78, 12.53, 42.52], [-3.83, 12.56, 42.43], [-9.58, 9.97, 41.59], [-7.63, 10.0, 41.5], [3.1, 5.42, 41.41], [-6.3, 13.35, 40.76], [-7.17, 8.54, 40.5], [4.72, 4.81, 40.36], [-7.87, 11.21, 39.98], [-0.32, 1.22, 39.58], [-5.91, 7.62, 39.19], [-4.52, 14.4, 39.05], [3.36, 4.34, 38.79], [-6.03, 12.27, 38.11], [-4.0, 12.94, 38.12], [-7.33, 7.69, 37.94], [-7.86, 10.39, 37.09], [2.74, 5.24, 37.04], [-0.38, 0.59, 36.96], [-4.42, 13.77, 36.34], [3.31, 3.67, 36.19], [-9.41, 10.52, 35.91], [2.72, 6.34, 35.4], [1.52, 1.69, 35.17], [-5.96, 13.38, 34.96], [-7.94, 9.76, 34.25], [-5.32, 15.24, 34.48], [-4.42, 12.88, 33.69], [-7.81, 8.07, 33.63], [-5.65, 8.11, 33.5], [2.81, 3.96, 50.61], [-2.3, 3.85, 50.0], [-0.51, 4.28, 50.47], [0.62, 2.03, 49.57], [-2.01, 2.18, 49.44], [1.26, 3.87, 49.41], [-2.56, 5.0, 48.62], [1.33, 5.56, 48.57], [-0.49, 1.58, 48.08], [2.51, 3.05, 48.07], [-0.18, 3.54, 47.71], [-0.75, 6.21, 47.02], [1.29, 6.82, 47.05], [3.17, 6.92, 46.91], [-2.55, 4.32, 46.03], [-0.61, 4.35, 45.94], [1.38, 5.02, 45.9], [-8.02, 12.95, 45.23], [-0.13, 2.88, 44.97], [-4.0, 4.41, 44.83], [-0.83, 5.56, 44.45], [-3.79, 6.07, 44.04], [1.13, 1.97, 43.66], [-2.74, 3.5, 43.52], [1.64, 3.94, 43.26], [0.99, 6.62, 42.61], [2.97, 7.28, 42.52], [-0.32, 2.06, 42.43], [-0.83, 4.72, 41.59], [1.12, 4.75, 41.5], [-3.9, 5.42, 41.41], [-2.8, 2.85, 40.76], [1.58, 3.28, 40.5], [-2.28, 4.81, 40.36], [0.88, 5.96, 39.98], [-2.07, 6.47, 39.58], [-7.66, 12.87, 39.19], [-1.02, 3.9, 39.05], [-3.64, 4.34, 38.79], [2.71, 7.0, 38.1], [-0.52, 2.45, 38.08], [1.4, 2.47, 37.95], [0.86, 5.11, 36.92], [-4.23, 5.13, 37.02], [-2.14, 5.8, 36.88], [-1.0, 3.22, 36.24], [-3.65, 3.66, 36.01], [-0.73, 5.16, 35.78], [-4.4, 6.29, 35.44], [-0.42, 6.83, 34.95], [-2.53, 2.81, 34.62], [0.8, 4.47, 34.14], [-1.86, 4.64, 34.22], [-0.69, 2.27, 33.55], [1.16, 2.76, 33.67], [-7.23, 13.44, 33.59], [1.06, 9.21, 50.61], [-4.05, 9.11, 50.0], [-2.26, 9.53, 50.47], [-1.13, 7.29, 49.57], [-3.76, 7.43, 49.44], [-0.49, 9.12, 49.41], [-4.31, 10.26, 48.62], [-0.42, 10.82, 48.57], [-2.24, 6.83, 48.08], [0.76, 8.3, 48.07], [-1.93, 8.79, 47.71], [-2.5, 11.46, 47.02], [-5.71, 6.82, 47.05], [-3.83, 6.92, 46.91], [-4.3, 9.57, 46.03], [-2.36, 9.6, 45.94], [-0.37, 10.27, 45.9], [0.73, 7.7, 45.23], [-1.88, 8.14, 44.97], [-5.75, 9.66, 44.83], [-2.58, 10.81, 44.45], [-5.54, 11.32, 44.04], [-0.63, 7.22, 43.66], [-4.49, 8.75, 43.52], [-0.11, 9.19, 43.26], [-6.01, 6.62, 42.61], [-4.03, 7.28, 42.52], [-2.08, 7.31, 42.43], [-2.58, 9.97, 41.59], [-0.63, 10.0, 41.5], [-5.65, 10.67, 41.41], [-4.55, 8.1, 40.76], [-0.17, 8.54, 40.5], [-4.03, 10.06, 40.36], [-0.87, 11.21, 39.98], [-3.83, 11.72, 39.58], [1.09, 7.62, 39.19], [-2.77, 9.15, 39.05], [-5.39, 9.59, 38.79], [-4.29, 6.96, 38.09], [-2.29, 7.68, 38.09], [-0.35, 7.7, 37.94], [-0.87, 10.3, 36.99], [-5.98, 10.47, 37.1], [-3.9, 11.09, 36.97], [-2.8, 8.51, 36.35], [-5.56, 8.89, 36.18], [-2.47, 10.48, 35.85], [-6.02, 11.55, 35.43], [-2.13, 12.15, 35.05], [-4.36, 8.13, 34.91], [-1.07, 9.74, 34.28], [-3.72, 9.95, 34.45], [-2.77, 7.51, 33.85], [-0.97, 8.06, 33.62], [1.19, 8.16, 33.49]], "relaxed_positions_A": [[-5.25, 5.25, 6.99], [-2.62, 7.88, 7.56], [-2.63, 5.25, 9.97], [-5.25, 7.88, 9.98], [-5.25, 5.25, 9.63], [-2.63, 7.88, 12.61], [-5.25, 5.25, 13.21], [-2.63, 7.88, 16.11], [0.0, 10.5, 16.71], [-5.25, 7.88, 19.22], [-2.63, 5.25, 19.22], [-2.63, 7.88, 19.22], [-5.25, 5.25, 21.73], [-2.63, 7.88, 22.33], [0.0, 10.5, 25.23], [-2.63, 7.88, 25.82], [-2.61, 5.32, 28.29], [-5.19, 7.95, 28.31], [-5.22, 5.33, 27.84], [-2.02, 8.02, 30.81], [-4.32, 5.61, 32.53], [-5.25, 10.51, 6.99], [-7.88, 7.88, 7.56], [-2.63, 10.5, 9.97], [-5.25, 13.13, 9.98], [-5.25, 10.5, 9.63], [-7.88, 7.88, 12.61], [-5.25, 10.5, 13.21], [-2.63, 13.13, 16.11], [-5.25, 10.5, 16.71], [-5.25, 13.13, 19.22], [-2.63, 10.5, 19.22], [-2.63, 13.13, 19.22], [-5.25, 10.5, 21.73], [-7.88, 7.88, 22.33], [-5.25, 10.5, 25.23], [-2.63, 13.13, 25.82], [-2.53, 10.54, 28.34], [-5.27, 13.06, 28.26], [-5.25, 10.5, 27.89], [-7.87, 7.96, 30.76], [-5.56, 10.75, 32.5], [-0.0, 0.0, 6.99], [-7.88, 13.13, 7.56], [-7.88, 10.5, 9.97], [0.0, 2.63, 9.98], [-10.5, 10.5, 9.63], [2.63, 2.63, 12.61], [0.0, 0.0, 13.21], [-7.88, 13.13, 16.11], [-5.25, 15.75, 16.71], [0.0, 2.63, 19.22], [-7.88, 10.5, 19.22], [2.63, 2.63, 19.22], [0.0, 0.0, 21.73], [2.63, 2.63, 22.33], [-5.25, 15.75, 25.23], [2.63, 2.63, 25.82], [-7.93, 10.49, 28.28], [-0.12, 2.55, 28.15], [-5.3, 15.67, 27.89], [2.05, 2.47, 30.81], [4.7, 5.11, 31.89], [-0.0, 5.25, 6.99], [-2.62, 2.63, 7.56], [2.62, 5.25, 9.97], [0.0, 7.88, 9.98], [0.01, 5.25, 9.63], [-2.63, 2.63, 12.61], [0.0, 5.25, 13.21], [2.63, 7.88, 16.11], [0.0, 5.25, 16.71], [0.0, 7.88, 19.22], [2.63, 5.25, 19.22], [2.63, 7.88, 19.22], [0.0, 5.25, 21.73], [-2.63, 2.63, 22.33], [0.0, 5.25, 25.23], [2.63, 7.88, 25.82], [2.56, 5.17, 28.28], [0.14, 7.94, 28.18], [-0.02, 5.24, 27.99], [-2.6, 2.55, 30.86], [-0.19, 5.14, 31.57], [-5.93, 9.2, 50.46], [-5.79, 14.35, 49.85], [-9.25, 9.53, 50.33], [-2.87, 12.53, 49.42], [-5.5, 12.68, 49.29], [-7.48, 9.12, 49.26], [4.45, 5.0, 48.47], [-7.41, 10.81, 48.42], [-3.97, 12.08, 47.93], [-6.23, 8.3, 47.92], [-3.67, 14.04, 47.56], [-9.49, 11.46, 46.87], [-7.45, 12.07, 46.9], [-5.57, 12.17, 46.76], [-6.04, 14.82, 45.89], [-9.35, 9.6, 45.79], [-7.36, 10.27, 45.75], [-6.26, 7.7, 45.08], [-3.62, 13.39, 44.82], [3.02, 4.41, 44.68], [-9.57, 10.81, 44.3], [3.22, 6.07, 43.89], [-2.36, 12.47, 43.51], [-6.23, 14.0, 43.37], [-7.1, 9.19, 43.11], [-7.75, 11.86, 42.47], [-5.77, 12.53, 42.37], [-3.81, 12.56, 42.28], [-9.57, 9.97, 41.45], [-7.62, 10.0, 41.35], [3.12, 5.42, 41.26], [-6.29, 13.35, 40.62], [-7.16, 8.53, 40.35], [4.73, 4.81, 40.21], [-7.86, 11.21, 39.83], [-0.31, 1.22, 39.43], [-5.9, 7.62, 39.05], [-4.51, 14.4, 38.9], [3.37, 4.33, 38.64], [-6.03, 12.29, 37.99], [-3.99, 12.94, 37.94], [-7.33, 7.68, 37.81], [-7.86, 10.39, 36.98], [2.76, 5.31, 36.83], [-0.39, 0.62, 36.8], [-4.41, 13.79, 36.21], [3.31, 3.71, 36.03], [-9.39, 10.54, 35.77], [2.72, 6.4, 35.2], [1.61, 1.69, 35.06], [-5.94, 13.4, 34.81], [-7.96, 9.8, 34.14], [-5.31, 15.26, 34.36], [-4.42, 12.9, 33.56], [-7.81, 8.1, 33.52], [-5.69, 8.12, 33.38], [2.82, 3.95, 50.46], [-2.29, 3.85, 49.85], [-0.5, 4.27, 50.33], [0.63, 2.03, 49.42], [-2.0, 2.18, 49.29], [1.27, 3.87, 49.26], [-2.55, 5.0, 48.47], [1.35, 5.56, 48.42], [-0.47, 1.58, 47.93], [2.52, 3.05, 47.92], [-0.17, 3.54, 47.56], [-0.74, 6.21, 46.87], [1.3, 6.82, 46.9], [3.18, 6.91, 46.76], [-2.54, 4.32, 45.89], [-0.6, 4.35, 45.79], [1.39, 5.02, 45.75], [-8.01, 12.95, 45.08], [-0.12, 2.88, 44.82], [-3.99, 4.41, 44.68], [-0.82, 5.56, 44.3], [-3.78, 6.07, 43.89], [1.14, 1.97, 43.51], [-2.73, 3.5, 43.37], [1.65, 3.93, 43.11], [1.0, 6.61, 42.47], [2.99, 7.28, 42.37], [-0.31, 2.06, 42.28], [-0.82, 4.72, 41.45], [1.13, 4.75, 41.35], [-3.88, 5.42, 41.26], [-2.79, 2.84, 40.62], [1.6, 3.28, 40.35], [-2.27, 4.81, 40.21], [0.9, 5.96, 39.83], [-2.06, 6.47, 39.43], [-7.65, 12.87, 39.05], [-1.01, 3.89, 38.9], [-3.63, 4.33, 38.64], [2.72, 7.02, 37.96], [-0.51, 2.46, 37.89], [1.41, 2.47, 37.81], [0.87, 5.18, 36.76], [-4.2, 5.05, 36.8], [-2.15, 5.8, 36.72], [-0.93, 3.22, 36.11], [-3.66, 3.65, 35.76], [-0.73, 5.13, 35.62], [-4.42, 6.3, 35.32], [-0.54, 6.71, 34.63], [-2.52, 2.74, 34.14], [0.81, 4.47, 34.02], [-1.88, 4.54, 34.04], [-0.59, 2.22, 33.42], [1.23, 2.77, 33.55], [-7.2, 13.44, 33.45], [1.07, 9.2, 50.46], [-4.04, 9.1, 49.85], [-2.25, 9.53, 50.33], [-1.12, 7.28, 49.42], [-3.75, 7.43, 49.29], [-0.48, 9.12, 49.26], [-4.3, 10.25, 48.47], [-0.4, 10.81, 48.42], [-2.22, 6.83, 47.93], [0.77, 8.3, 47.92], [-1.92, 8.79, 47.56], [-2.49, 11.46, 46.87], [-5.7, 6.82, 46.9], [-3.82, 6.91, 46.76], [-4.29, 9.57, 45.89], [-2.35, 9.6, 45.79], [-0.36, 10.27, 45.75], [0.75, 7.7, 45.08], [-1.87, 8.13, 44.82], [-5.74, 9.66, 44.68], [-2.57, 10.81, 44.3], [-5.53, 11.32, 43.89], [-0.61, 7.22, 43.51], [-4.48, 8.75, 43.37], [-0.1, 9.19, 43.11], [-6.0, 6.61, 42.47], [-4.02, 7.28, 42.37], [-2.06, 7.31, 42.28], [-2.57, 9.97, 41.45], [-0.62, 10.0, 41.35], [-5.64, 10.67, 41.26], [-4.54, 8.1, 40.62], [-0.16, 8.53, 40.35], [-4.02, 10.06, 40.21], [-0.85, 11.21, 39.83], [-3.81, 11.72, 39.43], [1.1, 7.62, 39.05], [-2.76, 9.15, 38.9], [-5.38, 9.58, 38.64], [-4.29, 6.99, 37.98], [-2.32, 7.68, 37.92], [-0.34, 7.69, 37.81], [-0.87, 10.26, 36.84], [-5.97, 10.48, 36.94], [-3.91, 11.1, 36.84], [-2.81, 8.5, 36.2], [-5.59, 8.88, 36.08], [-2.45, 10.49, 35.71], [-6.03, 11.56, 35.31], [-2.14, 12.17, 34.96], [-4.38, 8.14, 34.77], [-1.22, 9.82, 34.11], [-3.79, 9.98, 34.36], [-2.86, 7.53, 33.7], [-1.05, 8.13, 33.46], [0.94, 8.28, 33.34]], "largest_force_eV_per_A": 0.06}, "notes_on_the_results": {"warnings": ["The slab of Ba₄Sb₂O carries a field, by which its levels are put 0.13 eV higher at the interface than in its middle. The values are less sure for that.", "The joined cell has rearranged, moving an atom of Ba in Ba₄Sb₂O by 1.5 Å, and another search could end elsewhere.", "The crystals have begun to react or mix, and the values include that. These atoms have lost at least half of their shortest bonds to their own crystal, and are bonded to the other: 2 Ba of Ba₄Sb₂O (from O to O)."]}, "run_times": ["structure search with the learned potential PET-MAD and D3 (252 atoms): 659 s on 16 vCPUs (AMD EPYC).", "r²SCAN+rVV10 potentials and edges of a bulk crystal in our DFT code, 2 runs (7 to 14 atoms): 7 to 9 s each on 16 vCPUs (AMD EPYC, Intel Xeon).", "HSE06 band edges of a bulk crystal in our DFT code, 2 runs (7 to 14 atoms): 7 to 10 s each on 16 vCPUs (AMD EPYC).", "r²SCAN+rVV10 relaxation of a slab in our DFT code, 3 runs (84 to 252 atoms): 98 to 2,498 s each on 16 vCPUs (AMD EPYC).", "r²SCAN+rVV10 single point of a slab in our DFT code (252 atoms): 471 s on 60 vCPUs (Intel Xeon).", "r²SCAN+rVV10 single point of a slab in our DFT code, 2 runs (84 to 168 atoms): 129 to 152 s each on 16 vCPUs (AMD EPYC, Intel Xeon)."]}